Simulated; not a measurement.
{"material": "Pnma NiSi(001) on Fm-3m NaCl(100)", "family": "metals on semiconductors and insulators", "design": {"substrate": "NaCl", "film": "NiSi", "fit": 1}, "method": "One abrupt interface between two stoichiometric slabs in vacuum, at 0 K, with the film strained to the substrate. Each crystal was relaxed beforehand in r²SCAN+rVV10 in VASP. The learned potential PET-MAD ranked its faces and endings, and with D3 chose the arrangement, and but for a ferromagnet set the film's thinning and inner displacements and each slab's far face, which DFT holds as they are. r²SCAN+rVV10 in our DFT code (PAW, 480 eV, dipole correction) relaxed up to 6 Å on each side of the interface, and the same atoms of each slab alone, for up to three pairs of endings. The values are those of the pair with the highest work of separation less what its two cuts cost in the potential. Band edges are those of the unstrained bulk crystals in HSE06, plus any spin–orbit shift from r²SCAN in VASP, lined up by the atoms' potentials in each slab's middle, and followed to the interface along any field there.", "check_against_measurements": {"summary": "The barriers were compared with published measurements on 249 pairs, whatever face was measured and with a pair's two barriers related by its measured gap, and were 0.45 eV off for electrons and 0.53 for holes (root mean square), with the largest misses on wide gaps. Their differences between two substrates under one metal beat predicting none, though for electrons only narrowly without the gaps of over 5 eV, but those between two metals on one substrate didn't: they were 0.44 eV off against 0.38, though 70% of those measured at 0.2 eV or more had the right sign. The works were compared with those of 62 pairs, mostly from liquid drops on ceramics or glass and then raised by 28% (the median by which the solid metals' calculated surface energies exceed their liquids' measured surface tensions), and were 0.76 J/m² too high on average, most of all on nitrides, SiC and diamond, and their differences were worse than predicting none (1.04 against 0.54 J/m²). The dipole is unchecked. Where two metals' barriers were calculated to differ by 0.65 eV or more, the measured difference was typically a third of that, so a ranking of metals is the calculation's, and may not hold in real contacts. The 25 electron barriers that were calculated at 0.6 eV or less, with 1.5 eV or more for holes, were 0.5 eV too low on average. About a fifth of the library was added after this comparison: most of its magnets, ordered alloys and semimetals, every crystal of over 24 atoms, and those with Pr, Nd or a noble gas. Eleven electron barriers with those metals, seven of them Cr's, were then 0.77 eV off, or 0.43 without Cr on BN, which was 2.2 eV too low. Three more were stopped unfinished.", "properties": {"electron barrier": {"bar": "missed, with an error in a change of substrate of 0.63 eV, against a bar of 0.40 and 1.31 for predicting no change", "least_change_taken_as_resolved": "0.65 eV"}, "hole barrier": {"bar": "missed, with an error in a change of substrate of 0.80 eV, against a bar of 0.40 and 1.71 for predicting no change", "least_change_taken_as_resolved": "0.8 eV"}}, "failed": {"a barrier's change between two metals on one substrate": "an error of 0.44 eV, against a bar of 0.40 and 0.38 for predicting no change", "work of separation": "an error in a change of 1.04 J/m², against a bar of 0.45 and 0.54 for predicting no change"}}, "known_limit": "Against measurements of liquid metals on crystals with a gap, this method's works of separation did worse than predicting no change. They are those of ideal, clean faces, and can be many times the measured ones, above all on diamond, SiC and nitrides. Our DFT code often warns that a k-mesh, which is shifted off Γ, lacks the crystal's symmetry. For 107 bulk crystals with that warning, the HSE06 gaps were within 0.1 eV of VASP's. Its effect on the slabs is untested.", "warnings": ["Nothing tests whether the two crystals would react, or whether this interface could be grown. Other faces, endings or oxygen contents can give very different values."], "substrate": {"formula": "NaCl", "space_group": "Fm-3m", "lattice_lengths_A": [5.551, 5.551, 5.551], "face": "(100)", "cells_in_the_ending": 1, "outer_planes_before_relaxing": "NaCl, NaCl at 2.8 Å", "hse06_gap_eV": 6.69, "spin_orbit_coupling_included": false, "bare_ionisation_energy_eV": 7.53, "bare_electron_affinity_eV": 0.85}, "film": {"formula": "NiSi", "space_group": "Pnma", "lattice_lengths_A": [5.109, 3.329, 5.567], "face": "(001)", "cells_in_the_ending": 1, "outer_planes_before_relaxing": "Si, Ni at 0.6 Å, Ni at 1.3 Å, Si at 1.9 Å", "bare_work_function_eV": 4.53}, "fit": "7 cells of NiSi(001) on 8 of NaCl(100), with [1-20] along [01-3], in 123.3 Å² and 252 atoms; the film is strained by +4.6% and −1.0% in the plane and −2.3% along its normal", "values": {"electron_barrier_eV": 2.32, "hole_barrier_eV": 4.37, "work_of_separation_J_per_m2": 0.35, "shortest_distance_across_A": 2.55, "interface_dipole_eV": 1.37}, "standard_errors": {}, "definitions": {"electron_barrier_eV": "The substrate's conduction edge less the Fermi level.", "hole_barrier_eV": "The Fermi level less the substrate's valence edge.", "work_of_separation_J_per_m2": "The energy to part the interface into two relaxed slabs, with the film still strained.", "shortest_distance_across_A": "The shortest distance between an atom of the substrate and one of the film.", "interface_dipole_eV": "How far joining raises the film's levels against the substrate's, from where a common vacuum level puts them."}, "search": ["the learned potential PET-MAD, with D3's dispersion, relaxed 32 placings, and has a work of separation of 0.53 J/m² for this one", "NaCl ends, before relaxing and in one cell of its face, in NaCl, NaCl at 2.8 Å", "NiSi ends, before relaxing and in one cell of its face, in Si, Ni at 0.6 Å, Ni at 1.3 Å, Si at 1.9 Å"], "other_endings": [], "bonding": "shortest distance across 2.55 Å (Si–Cl, the film's atom first); contacts within 1.17 times their covalent radii and 0.7 Å of both atoms' shortest: Ni–Cl 0.8 per nm² at 2.60 Å, Ni–Na 4.1 per nm² at 3.02–3.26 Å, Si–Na 2.4 per nm² at 3.07–3.11 Å", "structure": {"cell_A": [[3.925, 7.851, 0.0], [-11.776, 7.851, 0.0], [0.0, 0.0, 44.8]], "symbols": "Na Cl Na Cl Na Cl Na Cl Na Cl Na Cl Na Cl Na Cl Na Cl Na Cl Na Cl Na Cl Na Cl Na Cl Na Cl Na Cl Na Cl Na Cl Na Cl Na Cl Na Cl Na Cl Na Cl Na Cl Na Cl Na Cl Na Cl Na Cl Na Cl Na Cl Na Cl Na Cl Na Cl Na Cl Na Cl Na Cl Na Cl Na Cl Na Cl Na Cl Na Cl Na Cl Na Cl Na Cl Na Cl Na Cl Na Cl Na Cl Na Cl Na Cl Na Cl Na Cl Na Cl Na Cl Na Cl Na Cl Si Ni Ni Si Si Ni Ni Si Si Ni Ni Si Si Ni Ni Si Si Ni Ni Si Si Ni Ni Si Si Ni Ni Si Si Ni Ni Si Si Ni Ni Si Si Ni Ni Si Si Ni Ni Si Si Ni Ni Si Si Ni Ni Si Si Ni Ni Si Si Ni Ni Si Si Ni Ni Si Si Ni Ni Si Si Ni Ni Si Si Ni Ni Si Si Ni Ni Si Si Ni Ni Si Si Ni Ni Si Si Ni Ni Si Si Ni Ni Si Si Ni Ni Si Si Ni Ni Si Si Ni Ni Si Si Ni Ni Si Si Ni Ni Si Si Ni Ni Si Si Ni Ni Si Si Ni Ni Si Si Ni Ni Si Si Ni Ni Si Si Ni Ni Si", "substrate_atoms": 112, "positions_from_the_learned_potential_A": [[-3.92, 11.78, 6.91], [-5.89, 9.81, 6.81], [-5.88, 9.82, 9.62], [-7.85, 11.78, 9.65], [-7.85, 7.85, 12.42], [-5.89, 9.81, 12.42], [-5.89, 9.81, 15.2], [-3.93, 7.85, 15.2], [-7.85, 7.85, 17.97], [-5.89, 9.81, 17.97], [-5.92, 9.8, 20.75], [-7.86, 7.83, 20.87], [-7.89, 7.82, 23.79], [-5.95, 9.74, 23.68], [-7.85, 7.85, 6.91], [-5.89, 13.74, 6.81], [-5.88, 13.74, 9.62], [-11.77, 7.85, 9.65], [-7.85, 11.78, 12.42], [-5.89, 13.74, 12.42], [-5.89, 13.74, 15.2], [-3.93, 11.78, 15.2], [-7.85, 11.78, 17.97], [-5.89, 13.74, 17.97], [-5.9, 13.71, 20.67], [-7.85, 11.75, 20.84], [-7.9, 11.71, 23.71], [-5.92, 13.68, 23.47], [0.0, 7.85, 6.91], [-1.96, 5.89, 6.81], [-1.95, 5.89, 9.62], [-3.92, 7.85, 9.65], [-3.93, 3.93, 12.42], [-1.96, 5.89, 12.42], [-1.96, 5.89, 15.2], [-0.0, 3.93, 15.2], [-3.93, 3.93, 17.97], [-1.96, 5.89, 17.97], [-1.96, 5.9, 20.71], [-3.96, 3.96, 20.78], [-3.79, 3.96, 23.49], [-1.91, 5.97, 23.47], [-3.92, 3.92, 6.91], [-1.96, 9.81, 6.81], [-1.95, 9.82, 9.62], [-3.92, 11.78, 9.65], [-3.93, 7.85, 12.42], [-1.96, 9.81, 12.42], [-1.96, 9.81, 15.2], [-0.0, 7.85, 15.2], [-3.93, 7.85, 17.97], [-1.96, 9.81, 17.97], [-1.95, 9.83, 20.71], [-3.93, 7.89, 20.83], [-3.83, 7.87, 23.57], [-1.87, 9.97, 23.87], [-3.92, 7.85, 6.91], [-5.89, 5.89, 6.81], [-5.88, 5.89, 9.62], [-7.85, 7.85, 9.65], [-3.93, 11.78, 12.42], [-5.89, 5.89, 12.42], [-5.89, 5.89, 15.2], [-3.93, 3.93, 15.2], [-3.93, 11.78, 17.97], [-5.89, 5.89, 17.97], [-5.9, 5.92, 20.75], [-3.91, 11.76, 20.86], [-3.87, 11.77, 23.62], [-5.9, 5.95, 23.8], [-7.85, 11.78, 6.91], [-9.81, 9.81, 6.81], [-9.8, 9.82, 9.62], [0.0, 3.92, 9.65], [0.0, 0.0, 12.42], [-9.81, 9.81, 12.42], [-9.81, 9.81, 15.2], [-7.85, 7.85, 15.2], [0.0, 0.0, 17.97], [-9.81, 9.81, 17.97], [-9.82, 9.79, 20.66], [-7.85, 15.66, 20.77], [3.78, 7.8, 23.5], [-9.87, 9.79, 23.43], [-11.77, 7.85, 6.91], [1.97, 5.89, 6.81], [1.97, 5.89, 9.62], [0.0, 7.85, 9.65], [0.0, 3.93, 12.42], [1.96, 5.89, 12.42], [1.96, 5.89, 15.2], [-7.85, 11.78, 15.2], [0.0, 3.93, 17.97], [1.96, 5.89, 17.97], [1.95, 5.86, 20.68], [-0.0, 3.92, 20.72], [-0.15, 3.9, 23.41], [1.91, 5.78, 23.48], [0.0, 3.92, 6.91], [-1.96, 1.96, 6.81], [-1.95, 1.97, 9.62], [-3.92, 3.92, 9.65], [0.0, 7.85, 12.42], [-1.96, 1.96, 12.42], [-1.96, 1.96, 15.2], [-0.0, 0.0, 15.2], [0.0, 7.85, 17.97], [-1.96, 1.96, 17.97], [-1.97, 1.96, 20.67], [-0.02, 7.87, 20.75], [0.03, 7.88, 23.46], [-1.97, 1.93, 23.37], [-0.93, 1.73, 37.99], [-2.66, 3.1, 37.7], [-1.31, 10.37, 37.05], [0.5, 9.04, 36.63], [-1.89, 3.29, 35.55], [-0.04, 1.95, 35.09], [1.33, 9.24, 34.4], [-0.54, 10.55, 33.86], [-0.92, 1.74, 32.91], [-2.79, 3.06, 32.38], [-1.39, 10.35, 31.69], [0.48, 9.03, 31.16], [-1.95, 3.24, 30.18], [-0.11, 1.89, 29.69], [1.32, 9.17, 28.96], [-0.5, 10.59, 28.51], [-0.93, 1.58, 27.41], [-2.64, 3.05, 27.08], [-1.22, 10.45, 26.31], [0.48, 8.96, 26.42], [-7.1, 7.34, 37.99], [-8.83, 8.71, 37.7], [-11.4, 8.12, 37.05], [-9.59, 6.79, 36.63], [-8.05, 8.9, 35.55], [-6.21, 7.56, 35.09], [-8.76, 7.0, 34.4], [-10.63, 8.31, 33.86], [-7.09, 7.35, 32.91], [-8.96, 8.67, 32.38], [-11.48, 8.11, 31.69], [-9.61, 6.79, 31.16], [-8.06, 8.94, 30.26], [-6.21, 7.67, 29.61], [-8.69, 7.14, 29.04], [-10.7, 8.18, 28.55], [-6.96, 7.76, 27.35], [-9.16, 8.08, 26.8], [-11.52, 7.82, 26.43], [-6.19, 13.95, 25.97], [-8.22, 14.07, 37.99], [1.82, 7.59, 37.7], [-0.74, 7.0, 37.05], [1.06, 5.67, 36.63], [2.6, 7.77, 35.55], [-7.33, 14.29, 35.09], [1.89, 5.88, 34.4], [0.02, 7.19, 33.86], [-8.21, 14.08, 32.91], [1.69, 7.54, 32.38], [-0.83, 6.98, 31.69], [1.04, 5.67, 31.16], [2.53, 7.69, 30.19], [-7.41, 14.18, 29.71], [1.88, 5.74, 29.02], [0.08, 7.16, 28.58], [-8.31, 13.73, 27.39], [1.78, 7.36, 27.04], [-0.66, 6.95, 26.42], [1.02, 5.49, 26.03], [-2.62, 11.83, 37.99], [-4.34, 13.19, 37.7], [-6.91, 12.61, 37.05], [-5.1, 11.28, 36.63], [-7.49, 5.53, 35.55], [-5.65, 4.19, 35.09], [-4.28, 11.49, 34.4], [-6.14, 12.8, 33.86], [-2.6, 11.84, 32.91], [-4.47, 13.15, 32.38], [-7.0, 12.59, 31.69], [-5.13, 11.28, 31.16], [-7.52, 5.61, 30.21], [-5.68, 4.26, 29.64], [-4.19, 11.63, 28.97], [-5.93, 12.99, 28.52], [-2.52, 12.07, 27.37], [-8.1, 5.82, 26.99], [-7.1, 11.98, 26.79], [-4.92, 11.68, 26.52], [-7.66, 10.7, 37.99], [-9.39, 12.07, 37.7], [-0.18, 3.64, 37.05], [-10.15, 10.16, 36.63], [-8.62, 12.26, 35.55], [-6.77, 10.92, 35.09], [-9.33, 10.37, 34.4], [0.59, 3.82, 33.86], [-7.65, 10.72, 32.91], [-9.52, 12.03, 32.38], [-0.27, 3.62, 31.69], [-10.18, 10.16, 31.16], [-8.7, 12.11, 30.21], [-6.74, 11.04, 29.61], [-9.32, 10.16, 28.94], [0.62, 3.75, 28.59], [-8.14, 10.03, 26.88], [-9.57, 11.76, 26.97], [-0.15, 3.51, 26.45], [-10.41, 9.77, 25.9], [-2.05, 8.46, 37.99], [-3.78, 9.83, 37.7], [-6.35, 9.25, 37.05], [-4.54, 7.92, 36.63], [-3.01, 10.02, 35.55], [-1.17, 8.68, 35.09], [-3.72, 8.12, 34.4], [-5.58, 9.43, 33.86], [-2.04, 8.47, 32.91], [-3.91, 9.79, 32.38], [-6.44, 9.23, 31.69], [-4.57, 7.91, 31.16], [-3.04, 10.05, 30.18], [-1.2, 8.69, 29.67], [-3.68, 8.18, 28.96], [-5.47, 9.6, 28.45], [-1.94, 8.5, 27.43], [-3.61, 10.02, 27.14], [-6.01, 9.72, 26.18], [-4.48, 8.11, 26.51], [-1.49, 5.1, 37.99], [-3.22, 6.46, 37.7], [-5.79, 5.88, 37.05], [-3.98, 4.55, 36.63], [-2.45, 6.65, 35.55], [-0.61, 5.31, 35.09], [-3.16, 4.76, 34.4], [-5.02, 6.07, 33.86], [-1.48, 5.11, 32.91], [-3.35, 6.42, 32.38], [-5.88, 5.86, 31.69], [-4.01, 4.55, 31.16], [-2.5, 6.64, 30.18], [-0.65, 5.28, 29.69], [-3.15, 4.75, 28.96], [-4.95, 6.17, 28.49], [-1.42, 5.05, 27.44], [-3.15, 6.52, 27.08], [-5.63, 6.15, 26.27], [-4.0, 4.6, 26.47]], "relaxed_positions_A": [[-3.92, 11.78, 6.91], [-5.89, 9.81, 6.81], [-5.88, 9.82, 9.62], [-7.85, 11.78, 9.65], [-7.85, 7.85, 12.42], [-5.89, 9.81, 12.42], [-5.89, 9.81, 15.2], [-3.93, 7.85, 15.2], [-7.85, 7.85, 17.97], [-5.89, 9.81, 17.97], [-5.92, 9.8, 20.78], [-7.87, 7.83, 20.83], [-7.88, 7.82, 23.83], [-5.95, 9.75, 23.6], [-7.85, 7.85, 6.91], [-5.89, 13.74, 6.81], [-5.88, 13.74, 9.62], [-11.77, 7.85, 9.65], [-7.85, 11.78, 12.42], [-5.89, 13.74, 12.42], [-5.89, 13.74, 15.2], [-3.93, 11.78, 15.2], [-7.85, 11.78, 17.97], [-5.89, 13.74, 17.97], [-5.9, 13.72, 20.68], [-7.85, 11.75, 20.8], [-7.9, 11.74, 23.78], [-5.91, 13.71, 23.43], [0.0, 7.85, 6.91], [-1.96, 5.89, 6.81], [-1.95, 5.89, 9.62], [-3.92, 7.85, 9.65], [-3.93, 3.93, 12.42], [-1.96, 5.89, 12.42], [-1.96, 5.89, 15.2], [0.0, 3.93, 15.2], [-3.93, 3.93, 17.97], [-1.96, 5.89, 17.97], [-1.96, 5.9, 20.71], [-3.95, 3.96, 20.74], [-3.81, 3.94, 23.47], [-1.93, 5.94, 23.43], [-3.92, 3.92, 6.91], [-1.96, 9.81, 6.81], [-1.95, 9.82, 9.62], [-3.92, 11.78, 9.65], [-3.93, 7.85, 12.42], [-1.96, 9.81, 12.42], [-1.96, 9.81, 15.2], [0.0, 7.85, 15.2], [-3.93, 7.85, 17.97], [-1.96, 9.81, 17.97], [-1.95, 9.83, 20.78], [-3.93, 7.88, 20.78], [-3.83, 7.87, 23.53], [-1.86, 9.9, 23.68], [-3.92, 7.85, 6.91], [-5.89, 5.89, 6.81], [-5.88, 5.89, 9.62], [-7.85, 7.85, 9.65], [-3.93, 11.78, 12.42], [-5.89, 5.89, 12.42], [-5.89, 5.89, 15.2], [-3.93, 3.93, 15.2], [-3.93, 11.78, 17.97], [-5.89, 5.89, 17.97], [-5.9, 5.92, 20.81], [-3.92, 11.77, 20.81], [-3.86, 11.74, 23.58], [-5.88, 5.93, 23.76], [-7.85, 11.78, 6.91], [-9.81, 9.81, 6.81], [-9.8, 9.82, 9.62], [0.0, 3.92, 9.65], [0.0, 0.0, 12.42], [-9.81, 9.81, 12.42], [-9.81, 9.81, 15.2], [-7.85, 7.85, 15.2], [0.0, 0.0, 17.97], [-9.81, 9.81, 17.97], [-9.81, 9.8, 20.69], [-7.84, 15.68, 20.73], [3.79, 7.8, 23.48], [-9.9, 9.8, 23.48], [-11.77, 7.85, 6.91], [1.97, 5.89, 6.81], [1.97, 5.89, 9.62], [0.0, 7.85, 9.65], [0.0, 3.93, 12.42], [1.96, 5.89, 12.42], [1.96, 5.89, 15.2], [-7.85, 11.78, 15.2], [0.0, 3.93, 17.97], [1.96, 5.89, 17.97], [1.97, 5.86, 20.69], [-0.0, 3.91, 20.69], [-0.1, 3.94, 23.41], [1.94, 5.81, 23.4], [0.0, 3.92, 6.91], [-1.96, 1.96, 6.81], [-1.95, 1.97, 9.62], [-3.92, 3.92, 9.65], [0.0, 7.85, 12.42], [-1.96, 1.96, 12.42], [-1.96, 1.96, 15.2], [0.0, 0.0, 15.2], [0.0, 7.85, 17.97], [-1.96, 1.96, 17.97], [-1.97, 1.96, 20.69], [-0.01, 7.86, 20.71], [0.04, 7.84, 23.44], [-1.96, 1.94, 23.38], [-0.93, 1.75, 38.06], [-2.65, 3.12, 37.77], [-1.3, 10.38, 37.11], [0.51, 9.05, 36.7], [-1.88, 3.31, 35.62], [-0.04, 1.97, 35.15], [1.34, 9.26, 34.47], [-0.53, 10.57, 33.93], [-0.91, 1.76, 32.98], [-2.78, 3.08, 32.45], [-1.38, 10.37, 31.76], [0.49, 9.05, 31.22], [-1.95, 3.24, 30.24], [-0.09, 1.88, 29.73], [1.33, 9.16, 29.03], [-0.47, 10.59, 28.61], [-0.95, 1.54, 27.47], [-2.65, 3.04, 27.15], [-1.19, 10.47, 26.42], [0.48, 8.97, 26.47], [-7.09, 7.36, 38.06], [-8.82, 8.73, 37.77], [-11.39, 8.14, 37.11], [-9.58, 6.81, 36.7], [-8.05, 8.91, 35.62], [-6.21, 7.58, 35.15], [-8.76, 7.02, 34.47], [-10.62, 8.33, 33.93], [-7.08, 7.37, 32.98], [-8.95, 8.68, 32.45], [-11.48, 8.12, 31.76], [-9.61, 6.81, 31.22], [-8.06, 8.94, 30.3], [-6.2, 7.67, 29.68], [-8.67, 7.12, 29.07], [-10.67, 8.2, 28.56], [-6.94, 7.75, 27.41], [-9.14, 8.08, 26.83], [-11.53, 7.81, 26.48], [-6.17, 13.94, 26.0], [-8.22, 14.09, 38.06], [1.83, 7.6, 37.77], [-0.74, 7.02, 37.11], [1.07, 5.69, 36.7], [2.61, 7.79, 35.62], [-7.33, 14.3, 35.15], [1.9, 5.9, 34.47], [0.03, 7.21, 33.93], [-8.2, 14.1, 32.98], [1.7, 7.56, 32.45], [-0.82, 7.0, 31.76], [1.05, 5.69, 31.22], [2.54, 7.67, 30.25], [-7.39, 14.21, 29.76], [1.87, 5.71, 29.05], [0.07, 7.15, 28.64], [-8.3, 13.73, 27.46], [1.76, 7.34, 27.09], [-0.67, 6.98, 26.49], [0.93, 5.47, 26.2], [-2.61, 11.84, 38.06], [-4.34, 13.21, 37.77], [-6.91, 12.63, 37.11], [-5.1, 11.3, 36.7], [-7.49, 5.55, 35.62], [-5.64, 4.21, 35.15], [-4.27, 11.5, 34.47], [-6.14, 12.81, 33.93], [-2.6, 11.86, 32.98], [-4.47, 13.17, 32.45], [-6.99, 12.61, 31.76], [-5.12, 11.3, 31.22], [-7.52, 5.61, 30.28], [-5.67, 4.27, 29.69], [-4.18, 11.65, 29.01], [-5.95, 12.98, 28.56], [-2.53, 12.08, 27.4], [-8.09, 5.83, 26.98], [-7.1, 12.0, 26.82], [-4.92, 11.7, 26.49], [-7.65, 10.72, 38.06], [-9.38, 12.09, 37.77], [-0.18, 3.66, 37.11], [-10.14, 10.18, 36.7], [-8.61, 12.28, 35.62], [-6.77, 10.94, 35.15], [-9.32, 10.38, 34.47], [0.59, 3.84, 33.93], [-7.64, 10.73, 32.98], [-9.51, 12.05, 32.45], [-0.26, 3.64, 31.76], [-10.17, 10.17, 31.22], [-8.68, 12.11, 30.26], [-6.72, 11.03, 29.69], [-9.31, 10.19, 29.0], [0.6, 3.74, 28.63], [-8.16, 10.05, 26.91], [-9.59, 11.78, 27.04], [-0.18, 3.45, 26.51], [-10.37, 9.77, 25.98], [-2.05, 8.48, 38.06], [-3.78, 9.85, 37.77], [-6.34, 9.26, 37.11], [-4.54, 7.93, 36.7], [-3.0, 10.04, 35.62], [-1.16, 8.7, 35.15], [-3.71, 8.14, 34.47], [-5.58, 9.45, 33.93], [-2.04, 8.49, 32.98], [-3.91, 9.81, 32.45], [-6.43, 9.25, 31.76], [-4.56, 7.93, 31.22], [-3.04, 10.07, 30.24], [-1.19, 8.7, 29.74], [-3.67, 8.2, 29.02], [-5.46, 9.6, 28.52], [-1.96, 8.53, 27.49], [-3.62, 10.05, 27.16], [-6.02, 9.72, 26.31], [-4.46, 8.13, 26.52], [-1.49, 5.11, 38.06], [-3.21, 6.48, 37.77], [-5.78, 5.9, 37.11], [-3.98, 4.57, 36.7], [-2.44, 6.67, 35.62], [-0.6, 5.33, 35.15], [-3.15, 4.78, 34.47], [-5.01, 6.09, 33.93], [-1.47, 5.13, 32.98], [-3.34, 6.44, 32.45], [-5.87, 5.88, 31.76], [-4.0, 4.57, 31.22], [-2.5, 6.65, 30.24], [-0.64, 5.28, 29.75], [-3.15, 4.76, 29.02], [-4.94, 6.19, 28.54], [-1.44, 5.04, 27.49], [-3.15, 6.53, 27.14], [-5.6, 6.15, 26.34], [-3.96, 4.61, 26.5]], "largest_force_eV_per_A": 0.065}, "run_times": ["structure search with the learned potential PET-MAD and D3 (252 atoms): 419 s on 16 vCPUs (AMD EPYC).", "r²SCAN+rVV10 potentials and edges of a bulk crystal in our DFT code (2 atoms): 4 s on 16 vCPUs (AMD EPYC).", "HSE06 band edges of a bulk crystal in our DFT code (2 atoms): 5 s on 16 vCPUs (Intel Xeon).", "r²SCAN+rVV10 relaxation of a slab in our DFT code, 3 runs (112 to 252 atoms): 49 to 952 s each on 16 vCPUs (AMD EPYC).", "r²SCAN+rVV10 single point of a slab in our DFT code, 3 runs (112 to 252 atoms): 93 to 440 s each on 16 vCPUs (AMD EPYC, Intel Xeon)."]}